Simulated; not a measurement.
{"formula": "Sr2LaRuO6", "space_group": "C2/m", "property": "magnetic ground state among collinear orders", "method": {"name": "r²SCAN", "program": "dft", "known_error": "On insulators without a U in our tests, it told rightly whether a magnet has a net moment or is an antiferromagnet in 124 of 135, missed measured ordered moments by 0.4 μB on average, and gave an order to 9 of 22 that really have none. Its competing phases and elements may have used any of our builds. Put on one zero, their energies agreed within 0.13 meV per atom in nine of ten, but about one magnetic run in fifty ended in another state."}, "notes": ["The moments are spins alone, and a site's is that within a sphere whose radius is about 0.4 of its atom's shortest bond. That holds only a third to three quarters of a 4d or 5d ion's spin.", "A label such as O1 counts that element's sites, in the structure's order."], "caution": "Some of these results are doubtful; see the notes after them.", "values": {"magnetic_order": "antiferromagnetic", "kind_of_order_is_decided_in_this_method": true, "net_moment_μB_per_formula_unit": 0.0, "site_moments_μB": {"Ru": [1.63, -1.63], "O1": [0.11, -0.11], "O2": [0.09, -0.09]}, "list_of_orders": [{"order": "the ground state's order (spins opposed in half of the Ru–Ru pairs at 5.83 Å, all at 5.99 Å and half at 6.02 Å)", "energy_meV_per_magnetic_atom": -27}, {"order": "spins opposed in all of the Ru–Ru pairs at 5.83 Å, none at 5.99 Å and all at 6.02 Å", "energy_meV_per_magnetic_atom": -27}, {"order": "spins opposed in half of the Ru–Ru pairs at 5.83 Å, none at 5.99 Å and half at 6.02 Å", "energy_meV_per_magnetic_atom": -25}, {"order": "spins opposed in all of the Ru–Ru pairs at 5.83 Å, all at 5.99 Å and none at 6.02 Å", "energy_meV_per_magnetic_atom": -22}, {"order": "parallel spins", "energy_meV_per_magnetic_atom": 0}]}, "structure": {"cell": {"a": 10.075, "b": 5.885, "c": 5.99, "beta": 123.88}, "sites": [["Sr", "4i", 0.2434, 0, 0.7245], ["La", "2a", 0, 0, 0], ["Ru", "2d", 0, 0.5, 0.5], ["O", "4i", 0.2786, 0, 0.1803], ["O", "8j", 0.0572, 0.2672, 0.3345]], "relaxed_in": "r²SCAN", "starting_structure": "a guess, made by putting other elements into a structure that a learned potential had relaxed, and scaling its cell"}, "ground_state": {"method": "r²SCAN", "program": "dft", "energy_above_hull_meV_per_atom": 36}, "notes_on_the_results": {"notes": ["By their coarse meshes of k-points, the list's energies can be several meV off.", "Another structure of this formula, one built by analogy with a form of Sr₂GdRuO₆, in space group P2_1/c, lies 11 meV per atom below the crystal.", "Spins are opposed in half of the Ru–Ru pairs at 5.83 Å and in all at 5.89 Å. The spins form alternating (1 1 −1) layers, 4.2 Å apart.", "This is the lowest state found from seven collinear starts. The list's distances and energies, per Ru, are from rougher runs with fewer k-points, on the structure relaxed from parallel spins. With the full k-points, and relaxed only where that promised a gain, this state lies 27 meV per Ru below parallel spins. Relaxing this order promised next to no gain, so its structure is the one to which the parallel start relaxed. The list leaves out further states, from −15.4 up.", "Without a U, the gap in r²SCAN of a compound with moments on an open d shell can be several times too narrow.", "The ground state leaves out spin–orbit coupling, which is strong on Ru, and can change or remove the moments, and with them the order and any gap."]}}